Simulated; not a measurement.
{"what": "One Ar atom of 25 eV hits Si(111), with one H on each top Si atom, along the normal, as an ion from a plasma would", "aimed_at": "a point 0.1 Å from the highest Si atom", "series": "Other records change one of the energy, the projectile, the angle, the aim and the surface.", "method": "Born–Oppenheimer dynamics on r²SCAN forces from plane-wave PAW DFT in VASP, at a cutoff of 400 eV, with the PAW files Si_GW, H_GW and Ar_GW, one k-point off Γ, Gaussian smearing of 0.08 eV and no dipole correction. Our script moved the atoms by velocity Verlet, with a varying time step. The slab was relaxed in r²SCAN, to forces of 0.02 eV/Å, and starts at rest, with no thermal or zero-point motion. The Ar arrives as a neutral atom with 25 eV far from the surface, and stands for an ion that has been neutralised on its way in. The atoms at the slab's back are on weak springs, with friction and a mass of at least 16 daltons, so that they take up the shock as a deep solid would. Atoms over 4.3 Å to the side of the first contact have a weaker friction, which takes up what would have spread sideways, unless the projectile has touched them or they're off their sites. Spin-polarised states are tried as atoms come loose. They're also tried every 70 steps while a bond is broken. If a trial's state is lower, and the atom or group that gains the moment is loose, that gets the difference back as motion, having been pulled back by too high a state. Otherwise the difference is lost. Whatever comes clear of the slab is taken out of the cell, and its energy is corrected for the rest of its way by calculating it and the slab apart. The run ends 60 fs after the last atom had 1 eV or was on its way out, or at a limit of time or steps. It goes on for up to 510 fs after the hardest collision while a halogen, or a projectile heavier than He, is driven in and most of the energy is potential, since it may then rebound. If a bond has changed, an atom other than H is over 2 Å from its place, or the slab has gained or lost an atom, it's then relaxed with its back held, which is a sudden quench.", "surface": "The slab was cut from the bulk crystal, with 3 bilayers and an H-capped back. The lowest bilayer and its H are held. For this impact it was thickened by 3.1 Å of its crystal. The cell is Si₇₂H₁₈, over 115 Å², and 13.2 Å thick. Here only 27 atoms count as its back, and the rest are free.", "known_errors": "This is one trajectory, and no yield or mean. The first collision changes smoothly with the aim and the energy, but what leaves and what damage stays can change wholly with a shift of a few tenths of an Å, as a real surface's vibrations would bring. The surface is undamaged, where one under a plasma is soon disordered. The electrons stay in their ground state, so an ion's neutralisation energy and any heating of the electrons are left out. Along the part of its path that lies no more than 1 Å outside the slab, Lindhard and Scharff's formula puts the projectile's loss to them at 0.7 eV (3% of its energy), which is only a rough guide for so slow an atom. The usual cells' sizes and frictions were tested with the learned potential NEP89 and a ZBL repulsion, on 780 impacts of Ar at 25 to 75 eV on 13 surfaces, against cells of about 800 to 1,500 atoms, which for the amorphous ones were wider but no deeper. The projectile's fate was the same in 97%, and the energy that it kept differed by a mean 0.4% of the impact's. Where either cell lost an atom off its top, both lost as many in about 70%. The counts of broken bonds differed by 28% of their mean. This sort of impact hasn't been checked against measurements.", "depths": "Depths count down from the host's top, which is the highest atom of its own elements in the slab at rest, outside any loose molecule, and are negative above that. Bonds are judged by distance.", "first_atoms_near_the_line_of_flight_in_r²SCAN": [{"atom": "H", "depth_Å": -1.5, "off_the_line_by_Å": 0.1, "bonded_to": "1 Si", "its_shortest_bond_Å": 1.5, "Bader_charge_e": -0.62}, {"atom": "Si", "depth_Å": 0.0, "off_the_line_by_Å": 0.1, "bonded_to": "3 Si and 1 H", "its_shortest_bond_Å": 1.5, "Bader_charge_e": 0.55}, {"atom": "Si", "depth_Å": 7.03, "off_the_line_by_Å": 0.1, "bonded_to": "4 Si", "its_shortest_bond_Å": 2.35}, {"atom": "Si", "depth_Å": 9.38, "off_the_line_by_Å": 0.1, "bonded_to": "4 Si", "its_shortest_bond_Å": 2.35}], "outcome_in_r²SCAN": "The Ar is reflected, and keeps 2.50 eV (10.0% of its energy). Knocked off the top: H. Once relaxed, atoms of the slab that have moved by over 1 Å: 1 Si (it began level with the host's top). The furthest move is 4.47 Å. Bonds between its remaining atoms that are broken: 3 Si–Si. New ones: 7 Si–Si (2.37 to 2.73 Å).", "the_trajectory_in_r²SCAN": {"fs": 368, "steps": 252, "the_projectile's_greatest_depth_Å": 0.03, "its_closest_approaches_Å": {"H": 1.27, "Si": 1.97}, "falls_to_a_lower_electronic_state": ["0.19 eV at 43 fs, of which 0.19 went back into motion"], "what_came_clear": [{"what": "H", "through": "the top", "clear_after_fs": 54, "from_depths_Å": [-1.5], "kinetic_energy_far_away_eV": 4.89, "degrees_from_the_normal": 45, "cost_of_the_rest_of_its_way_when_taken_out_eV": 0.02}, {"what": "Ar", "through": "the top", "clear_after_fs": 309, "kinetic_energy_far_away_eV": 2.5, "degrees_from_the_normal": 2, "turned_by_degrees": 178, "cost_of_the_rest_of_its_way_when_taken_out_eV": 0.03}], "greatest_kinetic_energy_of_one_of_the_slab's_atoms_eV": {"Si": {"in_the_trajectory": 6.61, "from_a_head-on_collision_of_two_free_atoms": 24.24}, "H": {"in_the_trajectory": 7.01, "from_a_head-on_collision_of_two_free_atoms": 2.4}}, "where_the_energy_is_at_the_end_eV": {"the_motion_of_all_that_left": 7.4, "the_motion_of_all_that_stayed": 1.42, "potential_energy": 11.32, "taken_up_by_friction": 4.91, "lost_in_changes_of_electronic_state": 0.0, "lost_by_the_total's_error": -0.06}, "some_steps": {"columns": ["fs", "the projectile's depth, Å", "its kinetic energy, eV", "its nearest atom, Å", "the slab's kinetic energy, eV", "the potential energy, eV"], "rows": [[1.2, -4.47, 25.0, "H 2.97", 0.0, 0.0], [7.1, -3.82, 24.88, "H 2.34", 0.0, 0.12], [13.0, -3.17, 23.95, "H 1.77", 0.04, 1.01], [19.0, -2.55, 19.79, "H 1.36", 0.45, 4.75], [22.3, -2.24, 15.29, "H 1.27", 2.29, 7.47], [26.4, -1.92, 11.39, "H 1.89", 9.26, 4.37], [35.1, -1.32, 8.6, "Si 1.99", 6.47, 9.96], [46.7, -0.71, 3.69, "Si 2.07", 12.0, 9.31], [112.8, 0.03, 0.01, "Si 3.17", 4.3, 15.47], [195.2, -0.27, 0.23, "Si 2.96", 3.03, 13.71], [273.1, -2.14, 2.47, "H 3.30", 2.24, 11.43], [308.8, -3.39, 2.54, "H 3.83", 2.04, 11.22], [349.0, null, null, null, 1.65, 11.26]]}}, "the_hardest_collision": {"about": "The step with the greatest force on the projectile, before anything had left. Its potential energy counts from the slab at rest and the projectile far away, and is a single point in each method on r²SCAN's structures. ", "fs": 22.3, "depth_Å": -2.24, "nearest_atom": "H", "distance_Å": 1.27, "r²SCAN_force_eV_per_Å": 17.6, "the_projectile's_kinetic_energy_eV": 15.29, "potential_energy_eV": {"r²SCAN": 7.47, "r²SCAN+rVV10": 7.37, "PBEsol": 7.07, "RPBE": 7.64}, "the_methods'_spread": "0.57 eV, which is 2% of the impact's energy"}, "afterwards": {"about": "The slab was relaxed in r²SCAN to forces of 0.04 eV/Å, which can leave a few tenths of an eV of strain. The lasting energy is that of this slab, and of each atom or group that was taken out, relaxed and at rest, over the untouched slab's and the free projectile's. The other methods' are single points on r²SCAN's structures. One k-point couples the damage to its periodic images, so each method's value includes +0.05 eV, by which a shifted 2×2 mesh changes r²SCAN's on the same structures.", "lasting_energy_eV (negative is downhill)": {"r²SCAN": 9.24, "r²SCAN+rVV10": 9.17, "PBEsol": 7.99, "RPBE": 8.29}, "methods_on_its_sign": "they agree", "starting_places_with_no_like_atom_within_1_Å": "1 Si and 1 H", "net_moment_before_and_after_μB": [0.0, 1.0], "the_furthest_moves_of_over_1_Å": ["Si from -0.09 -0.03 0.00 to -0.09 0.00 -4.47"]}, "starting_structure": {"about": "36 atoms at and beneath the first contact, relaxed in r²SCAN. All places are in Cartesian Å, with x and y from the aim, and z from the host's top. The line of flight crosses x = y = 0 at z = 0.00.", "cell": [[5.766, 9.986, 0.0], [-11.531, 0.0, 0.0], [0.0, 0.0, 27.2]], "r²SCAN_gap_on_these_k-points_eV": 1.71, "atoms": ["H -0.09 -0.03 1.50", "H 3.75 -0.03 1.50", "H 1.83 3.29 1.50", "H 1.83 -3.36 1.50", "H -2.02 3.30 1.50", "H -2.02 -3.36 1.50", "H -3.94 -0.03 1.50", "Si -0.09 -0.03 0.00", "Si 3.75 -0.03 0.00", "Si 1.83 3.29 0.00", "Si 1.83 -3.36 0.00", "Si -2.02 3.29 0.00", "Si -2.02 -3.36 0.00", "Si -3.94 -0.03 0.00", "Si 1.83 1.08 -0.76", "Si -0.09 -2.25 -0.76", "Si -2.02 1.08 -0.76", "Si 3.75 -2.25 -0.76", "Si -0.09 4.41 -0.76", "Si -3.94 -2.25 -0.76", "Si 5.67 1.08 -0.76", "Si 3.75 4.41 -0.76", "Si 1.83 -5.58 -0.76", "Si 1.83 1.08 -3.11", "Si -0.09 -2.25 -3.11", "Si -2.02 1.08 -3.11", "Si 3.75 -2.25 -3.11", "Si -0.09 4.40 -3.11", "Si -3.94 -2.25 -3.11", "Si 5.67 1.08 -3.11", "Si -0.09 2.19 -3.90", "Si -3.94 2.19 -3.90", "Si 1.83 -1.14 -3.90", "Si -2.02 -1.14 -3.90", "Si 3.75 2.19 -3.90", "Si -0.09 -4.47 -3.90"]}, "run_times": ["r²SCAN relaxation in VASP (90 atoms): 266 s on 32 vCPUs (AMD EPYC).", "single points of a free atom or molecule in VASP, in several spin states (r²SCAN), 2 runs (1 atoms): 30 to 32 s each on 16 vCPUs (AMD EPYC).", "a leg of a r²SCAN trajectory in VASP, 2 runs (91 atoms): 4,745 to 7,237 s each on 32 vCPUs (AMD EPYC).", "r²SCAN relaxation in VASP, after an impact (89 atoms): 1,031 s on 32 vCPUs (AMD EPYC).", "single points in VASP (r²SCAN, r²SCAN+rVV10, PBEsol, RPBE), 3 runs (89 to 91 atoms): 169 to 400 s each on 32 vCPUs (AMD EPYC).", "single points of a free atom or molecule in VASP, in several spin states (r²SCAN, r²SCAN+rVV10, PBEsol, RPBE), 2 runs (1 atoms): 54 to 65 s each on 16 vCPUs (AMD EPYC).", "single point in VASP (r²SCAN), 2 runs (89 to 90 atoms): 212 to 308 s each on 32 vCPUs (AMD EPYC).", "r²SCAN single point in VASP, with Bader's charges by critic2 (90 atoms): 190 s on 32 vCPUs (AMD EPYC)."]}